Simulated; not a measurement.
{"material": "Fm-3m HfO₂(110) on Fd-3m Lu₂Ti₂O₇(110)", "family": "junctions of semiconductors and insulators", "design": {"substrate": "Lu2Ti2O7", "film": "HfO2 Fm-3m", "fit": 1}, "method": "One abrupt interface between two stoichiometric slabs in vacuum, at 0 K, with the film strained to the substrate. Indices are on the axes of each space group's standard setting. Each crystal was relaxed beforehand in r²SCAN+rVV10 in VASP. The learned potential PET-MAD ranked its faces and endings, and with D3 chose the arrangement, and but for magnetic metals and some other magnets set the film's thinning and inner displacements and each slab's far face, which DFT holds as they are. r²SCAN+rVV10 in our DFT code (PAW, 480 eV, dipole correction) relaxed up to 6 Å on each side of the interface, and the same atoms of each slab alone, for up to three pairs of endings. The values are those of the pair with the highest work of separation less the cost of its two cuts, which is the potential's less what the bare slabs gain in DFT. Band edges are those of the unstrained bulk crystals in HSE06, plus any spin–orbit shift from r²SCAN in VASP, lined up by the atoms' potentials in each slab's middle, and followed to the interface along any field there.", "check_against_measurements": {"summary": "The valence offsets were compared with published measurements on 103 pairs, whatever face was measured, and the conduction offsets on 40, many of them derived from measured gaps. They were 0.91 and 0.93 eV off (root mean square). Half of the valence offsets were within 0.38 eV, but 19 missed by over 1 eV, and the worst by 3.9 eV. Sorted afterwards, those with a face that is said to be made neutral by a partly filled plane, or with a warning of a field, did no better than predicting no change, and those with a gap of over 6 eV were about 1.2 eV off. The work and the dipole are unchecked. About a fifth of the library was added after this comparison: most of its magnets, ordered alloys and semimetals, every crystal of over 24 atoms, and those with Pr, Nd or a noble gas.", "properties": {"valence offset": {"bar": "missed, with a mean error in a change of 0.92 eV, against a bar of 0.35 and 1.76 for predicting no change", "least_change_taken_as_resolved": "0.95 eV"}, "conduction offset": {"bar": "missed, with a mean error in a change of 0.70 eV, against a bar of 0.35 and 1.42 for predicting no change", "least_change_taken_as_resolved": "0.95 eV"}}}, "known_limit": "Where our DFT code holds a lanthanide's 4f shell in the core, it uses pslibrary's PAW files with an added f projector. That projector was set by agreement with VASP, so a repeat in VASP isn't wholly independent. Our DFT code often warns that a k-mesh, which is shifted off Γ, lacks the crystal's symmetry. For 107 bulk crystals with that warning, the HSE06 gaps were within 0.1 eV of VASP's. Its effect on the slabs is untested.", "warnings": ["The 4f electrons of Lu are held in the core, as for a trivalent atom, by pslibrary's PAW files with an added f projector that was set by agreement with VASP.", "Nothing tests how far the two crystals would react in time, or whether this interface could be grown. Other faces, endings or oxygen contents can give very different values."], "caution": "Some of these results are doubtful; see the notes after them.", "substrate": {"formula": "Lu2Ti2O7", "space_group": "Fd-3m", "lattice_lengths_A": [9.937, 9.937, 9.937], "face": "(110)", "cells_in_the_ending": 1, "outer_planes_before_relaxing": "LuTiO₂, O₂ at 0.6 Å, Lu₂Ti₂O₆ at 2.0 Å (the cut goes through a plane of Lu₂Ti₂O₄, and leaves it partly filled, with LuTiO₂)", "on_the_relaxed_bare_face": "each element's outermost atom lies at a depth of 0.0 Å for O, 0.3 Å for Ti and 0.3 Å for Lu", "hse06_gap_eV": 4.27, "r2scan_rvv10_gap_without_spin_orbit_coupling_eV": 3.05, "spin_orbit_coupling_included": true, "bare_ionisation_energy_eV": 7.09, "bare_electron_affinity_eV": 2.82}, "film": {"formula": "HfO2", "space_group": "Fm-3m", "lattice_lengths_A": [5.038, 5.038, 5.038], "face": "(110)", "cells_in_the_ending": 1, "outer_planes_before_relaxing": "HfO₂, HfO₂ at 1.8 Å", "on_the_relaxed_bare_face": "each element's outermost atom lies at a depth of 0.0 Å for O and 0.3 Å for Hf", "note": "The lattice lengths are the unstrained crystal's, and the bare levels the strained film's.", "hse06_gap_eV": 5.43, "r2scan_rvv10_gap_without_spin_orbit_coupling_eV": 4.29, "spin_orbit_coupling_included": true, "bare_ionisation_energy_eV": 6.53, "bare_electron_affinity_eV": 1.1}, "fit": "4 cells of HfO₂(110) on 1 of Lu₂Ti₂O₇(110), with [1-10] along [1-10], in 69.8 Å² and 264 atoms; the film is strained by −1.4% and −1.4% in the plane and +1.4% along its normal", "values": {"valence_offset_eV": 0.54, "conduction_offset_eV": 1.7, "work_of_separation_J_per_m2": 2.11, "shortest_distance_across_A": 1.9, "interface_dipole_eV": -0.02, "alignment": "staggered (type II), with the lower conduction edge in Lu₂Ti₂O₇ and the higher valence edge in HfO₂"}, "standard_errors": {}, "definitions": {"valence_offset_eV": "The film's valence edge less the substrate's.", "conduction_offset_eV": "The film's conduction edge less the substrate's.", "work_of_separation_J_per_m2": "The energy to part the interface into two relaxed slabs, with the film still strained.", "shortest_distance_across_A": "The shortest distance between an atom of the substrate and one of the film.", "interface_dipole_eV": "How far joining raises the film's levels against the substrate's, from where a common vacuum level puts them."}, "search": ["the learned potential PET-MAD, with D3's dispersion, relaxed 32 placings, and has a work of separation of 2.11 J/m² for this one", "Lu₂Ti₂O₇ ends, before relaxing and in one cell of its face, in LuTiO₂, O₂ at 0.6 Å, Lu₂Ti₂O₆ at 2.0 Å (the cut goes through a plane of Lu₂Ti₂O₄, and leaves it partly filled, with LuTiO₂)", "HfO₂ ends, before relaxing and in one cell of its face, in HfO₂, HfO₂ at 1.8 Å"], "other_endings": [], "bonding": "shortest distance across 1.90 Å (O–Ti, the film's atom first); contacts within 1.17 times their covalent radii and 0.7 Å of both atoms' shortest: O–Ti 2.9 per nm² at 1.90–2.05 Å, Hf–O 5.7 per nm² at 2.13–2.27 Å, O–Lu 2.9 per nm² at 2.19–2.23 Å", "structure": {"cell_A": [[7.027, 0.0, 0.0], [0.0, 9.937, 0.0], [0.0, 0.0, 56.0]], "symbols": "O O Lu Ti O O Lu Lu Ti Ti O O O O O O O O O O Lu Lu Ti Ti O O O O Lu Lu Ti Ti O O O O O O O O O O Lu Lu Ti Ti O O O O Lu Lu Ti Ti O O O O O O O O O O Lu Lu Ti Ti O O O O Lu Lu Ti Ti O O O O O O O O O O Lu Lu Ti Ti O O O O Lu Lu Ti Ti O O O O O O O O O O Lu Lu Ti Ti O O O O Lu Lu Ti Ti O O O O O O O O Lu Ti O O Hf O O Hf O O Hf O O Hf O O Hf O O Hf O O Hf O O Hf O O Hf O O Hf O O Hf O O Hf O O Hf O O Hf O O Hf O O Hf O O Hf O O Hf O O Hf O O Hf O O Hf O O Hf O O Hf O O Hf O O Hf O O Hf O O Hf O O Hf O O Hf O O Hf O O Hf O O Hf O O Hf O O Hf O O Hf O O Hf O O Hf O O Hf O O Hf O O Hf O O Hf O O Hf O O Hf O O Hf O O", "substrate_atoms": 132, "positions_from_the_learned_potential_A": [[1.92, 7.41, 7.41], [5.1, 7.41, 7.41], [7.02, 8.84, 7.74], [3.51, 8.39, 7.7], [4.9, 9.9, 7.88], [2.13, 9.89, 7.88], [5.26, 6.29, 9.39], [1.76, 6.29, 9.38], [5.19, 1.1, 9.32], [1.84, 1.09, 9.33], [7.02, 7.7, 9.45], [3.51, 5.11, 9.35], [3.51, 1.99, 9.22], [0.0, 0.98, 8.85], [3.51, 7.9, 9.43], [7.02, 4.83, 9.23], [5.1, 9.93, 10.77], [5.56, 2.56, 10.66], [1.47, 2.56, 10.65], [1.92, 9.93, 10.77], [3.51, 3.63, 10.81], [0.0, 8.56, 11.36], [3.51, 8.68, 11.25], [7.03, 3.84, 10.79], [2.08, 7.5, 11.49], [1.42, 5.02, 11.42], [5.6, 5.02, 11.42], [4.95, 7.5, 11.49], [1.7, 1.4, 12.86], [5.33, 1.4, 12.85], [1.77, 6.14, 12.9], [5.27, 6.14, 12.9], [3.51, 2.57, 12.8], [7.02, 0.06, 12.93], [0.0, 7.04, 12.92], [3.51, 5.46, 12.93], [7.03, 2.93, 12.85], [3.51, 9.61, 12.84], [1.47, 4.97, 14.36], [2.05, 7.45, 14.36], [4.98, 7.45, 14.36], [5.56, 4.97, 14.36], [0.0, 8.69, 14.65], [3.51, 3.73, 14.65], [0.0, 3.73, 14.65], [3.51, 8.69, 14.65], [5.56, 2.48, 14.94], [4.98, 0.0, 14.94], [2.05, 0.0, 14.94], [1.47, 2.48, 14.94], [5.27, 6.21, 16.41], [1.76, 6.21, 16.41], [5.27, 1.24, 16.41], [1.76, 1.24, 16.41], [0.0, 7.45, 16.41], [3.51, 4.97, 16.41], [3.51, 2.08, 16.41], [0.0, 0.41, 16.41], [3.51, 7.86, 16.41], [0.0, 4.56, 16.41], [4.98, 0.0, 17.87], [5.56, 2.48, 17.87], [1.47, 2.48, 17.87], [2.05, 0.0, 17.87], [3.51, 3.73, 18.16], [0.0, 8.69, 18.16], [3.51, 8.69, 18.16], [0.0, 3.73, 18.16], [2.05, 7.45, 18.45], [1.47, 4.97, 18.45], [5.56, 4.97, 18.45], [4.98, 7.45, 18.45], [1.76, 1.24, 19.92], [5.27, 1.24, 19.92], [1.76, 6.21, 19.92], [5.27, 6.21, 19.92], [3.51, 2.48, 19.92], [0.0, 0.0, 19.92], [0.0, 7.04, 19.92], [3.51, 5.38, 19.92], [0.0, 2.89, 19.92], [3.51, 9.53, 19.92], [1.47, 4.97, 21.39], [2.05, 7.45, 21.39], [4.98, 7.45, 21.39], [5.56, 4.97, 21.39], [0.0, 8.69, 21.68], [3.51, 3.73, 21.68], [0.0, 3.73, 21.68], [3.51, 8.69, 21.68], [5.56, 2.48, 21.96], [4.98, 0.0, 21.96], [2.05, 0.0, 21.96], [1.47, 2.48, 21.96], [5.26, 6.25, 23.32], [1.81, 6.3, 23.37], [5.28, 1.21, 23.44], [1.75, 1.21, 23.43], [7.02, 7.51, 23.52], [3.52, 5.01, 23.33], [3.51, 2.11, 23.5], [7.02, 0.55, 23.37], [3.53, 7.85, 23.5], [7.01, 4.54, 23.42], [4.95, 9.88, 24.84], [5.66, 2.46, 25.02], [1.36, 2.46, 25.01], [2.06, 9.88, 24.84], [3.52, 3.77, 25.12], [7.03, 8.54, 25.52], [3.5, 8.69, 25.44], [7.02, 3.78, 25.13], [2.06, 7.45, 25.77], [1.6, 5.0, 25.21], [5.44, 5.03, 25.22], [4.95, 7.5, 25.86], [1.84, 1.18, 26.79], [5.17, 1.17, 26.79], [1.61, 5.9, 26.84], [5.4, 5.93, 26.84], [3.51, 2.58, 26.86], [7.02, 0.17, 26.91], [0.01, 6.91, 27.04], [3.51, 5.33, 26.84], [0.02, 4.23, 27.02], [3.49, 9.72, 27.02], [1.75, 5.33, 28.66], [5.28, 5.34, 28.66], [3.52, 3.89, 28.64], [0.01, 3.65, 28.93], [5.56, 2.45, 28.65], [1.47, 2.44, 28.65], [1.76, 6.25, 48.33], [0.0, 5.04, 48.59], [0.0, 2.49, 48.59], [0.0, 3.76, 46.91], [1.76, 2.52, 46.74], [5.27, 5.01, 46.74], [5.27, 6.25, 44.87], [0.0, 5.0, 44.94], [0.0, 2.54, 44.94], [0.0, 3.77, 43.13], [5.27, 2.51, 43.13], [1.76, 5.02, 43.13], [5.27, 6.25, 41.32], [0.0, 5.0, 41.32], [0.0, 2.54, 41.32], [0.0, 3.77, 39.52], [5.27, 2.51, 39.52], [5.27, 5.02, 39.52], [5.27, 6.25, 37.71], [0.0, 5.0, 37.71], [0.0, 2.54, 37.71], [0.0, 3.77, 35.9], [5.27, 2.51, 35.9], [5.27, 5.02, 35.9], [5.28, 6.29, 34.12], [0.0, 4.92, 34.15], [0.0, 2.45, 34.06], [0.0, 3.78, 32.37], [5.2, 2.59, 32.3], [5.36, 5.11, 32.3], [5.26, 6.25, 30.58], [0.0, 4.84, 30.42], [0.0, 2.52, 30.66], [1.76, 1.28, 48.33], [0.0, 0.07, 48.59], [0.0, 7.46, 48.59], [0.0, 8.73, 46.91], [1.76, 7.49, 46.74], [5.27, 0.04, 46.74], [5.27, 1.28, 44.87], [0.0, 0.03, 44.94], [0.0, 7.5, 44.94], [0.0, 8.74, 43.13], [5.27, 7.48, 43.13], [1.76, 0.05, 43.13], [5.27, 1.28, 41.32], [0.0, 0.03, 41.32], [0.0, 7.5, 41.32], [0.0, 8.74, 39.52], [5.27, 7.48, 39.52], [5.27, 0.05, 39.52], [5.27, 1.28, 37.71], [0.0, 0.03, 37.71], [0.0, 7.5, 37.71], [0.0, 8.74, 35.9], [5.27, 7.48, 35.9], [5.27, 0.05, 35.9], [5.26, 1.22, 34.12], [0.0, 9.89, 34.09], [0.0, 7.42, 34.08], [0.0, 8.78, 32.04], [5.24, 7.6, 32.26], [5.3, 0.13, 32.25], [5.27, 1.36, 30.59], [0.0, 0.09, 30.35], [0.0, 7.36, 30.46], [5.27, 6.25, 48.33], [3.52, 5.04, 48.59], [3.52, 2.49, 48.59], [3.52, 3.76, 46.91], [5.27, 2.52, 46.74], [1.76, 5.01, 46.74], [1.76, 6.25, 44.87], [3.52, 5.0, 44.94], [3.52, 2.54, 44.94], [3.52, 3.77, 43.13], [1.76, 2.51, 43.13], [5.27, 5.02, 43.13], [1.76, 6.25, 41.32], [3.52, 5.0, 41.32], [3.52, 2.54, 41.32], [3.52, 3.77, 39.52], [1.76, 2.51, 39.52], [1.76, 5.02, 39.52], [1.76, 6.25, 37.71], [3.52, 5.0, 37.71], [3.52, 2.54, 37.71], [3.52, 3.77, 35.9], [1.76, 2.51, 35.9], [1.76, 5.02, 35.9], [1.75, 6.29, 34.12], [3.52, 4.91, 34.06], [3.51, 2.44, 34.15], [3.52, 3.78, 32.31], [1.83, 2.58, 32.3], [1.67, 5.11, 32.3], [1.77, 6.24, 30.58], [3.52, 4.95, 30.61], [3.52, 2.53, 30.39], [5.27, 1.28, 48.33], [3.52, 0.07, 48.59], [3.52, 7.46, 48.59], [3.52, 8.73, 46.91], [5.27, 7.49, 46.74], [1.76, 0.04, 46.74], [1.76, 1.28, 44.87], [3.52, 0.03, 44.94], [3.52, 7.5, 44.94], [3.52, 8.74, 43.13], [1.76, 7.48, 43.13], [5.27, 0.05, 43.13], [1.76, 1.28, 41.32], [3.52, 0.03, 41.32], [3.52, 7.5, 41.32], [3.52, 8.74, 39.52], [1.76, 7.48, 39.52], [1.76, 0.05, 39.52], [1.76, 1.28, 37.71], [3.52, 0.03, 37.71], [3.52, 7.5, 37.71], [3.52, 8.74, 35.9], [1.76, 7.48, 35.9], [1.76, 0.05, 35.9], [1.77, 1.22, 34.12], [3.52, 9.87, 34.05], [3.52, 7.4, 34.15], [3.52, 8.78, 32.03], [1.8, 7.59, 32.26], [1.74, 0.13, 32.25], [1.76, 1.36, 30.59], [3.52, 0.1, 30.39], [3.52, 7.41, 30.36]], "relaxed_positions_A": [[1.92, 7.41, 7.41], [5.1, 7.41, 7.41], [7.02, 8.84, 7.74], [3.51, 8.39, 7.7], [4.9, 9.9, 7.88], [2.13, 9.89, 7.88], [5.26, 6.29, 9.39], [1.76, 6.29, 9.38], [5.19, 1.1, 9.32], [1.84, 1.09, 9.33], [7.02, 7.7, 9.45], [3.51, 5.11, 9.35], [3.51, 1.99, 9.22], [0.0, 0.98, 8.85], [3.51, 7.9, 9.43], [7.02, 4.83, 9.23], [5.1, 9.93, 10.77], [5.56, 2.56, 10.66], [1.47, 2.56, 10.65], [1.92, 9.93, 10.77], [3.51, 3.63, 10.81], [0.0, 8.56, 11.36], [3.51, 8.68, 11.25], [7.03, 3.84, 10.79], [2.08, 7.5, 11.49], [1.42, 5.02, 11.42], [5.6, 5.02, 11.42], [4.95, 7.5, 11.49], [1.7, 1.4, 12.86], [5.33, 1.4, 12.85], [1.77, 6.14, 12.9], [5.27, 6.14, 12.9], [3.51, 2.57, 12.8], [7.02, 0.06, 12.93], [0.0, 7.04, 12.92], [3.51, 5.46, 12.93], [7.03, 2.93, 12.85], [3.51, 9.61, 12.84], [1.47, 4.97, 14.36], [2.05, 7.45, 14.36], [4.98, 7.45, 14.36], [5.56, 4.97, 14.36], [0.0, 8.69, 14.65], [3.51, 3.73, 14.65], [0.0, 3.73, 14.65], [3.51, 8.69, 14.65], [5.56, 2.48, 14.94], [4.98, 0.0, 14.94], [2.05, 0.0, 14.94], [1.47, 2.48, 14.94], [5.27, 6.21, 16.41], [1.76, 6.21, 16.41], [5.27, 1.24, 16.41], [1.76, 1.24, 16.41], [0.0, 7.45, 16.41], [3.51, 4.97, 16.41], [3.51, 2.08, 16.41], [0.0, 0.41, 16.41], [3.51, 7.86, 16.41], [0.0, 4.56, 16.41], [4.98, 0.0, 17.87], [5.56, 2.48, 17.87], [1.47, 2.48, 17.87], [2.05, 0.0, 17.87], [3.51, 3.73, 18.16], [0.0, 8.69, 18.16], [3.51, 8.69, 18.16], [0.0, 3.73, 18.16], [2.05, 7.45, 18.45], [1.47, 4.97, 18.45], [5.56, 4.97, 18.45], [4.98, 7.45, 18.45], [1.76, 1.24, 19.92], [5.27, 1.24, 19.92], [1.76, 6.21, 19.92], [5.27, 6.21, 19.92], [3.51, 2.48, 19.92], [0.0, 0.0, 19.92], [0.0, 7.04, 19.92], [3.51, 5.38, 19.92], [0.0, 2.89, 19.92], [3.51, 9.53, 19.92], [1.47, 4.97, 21.39], [2.05, 7.45, 21.39], [4.98, 7.45, 21.39], [5.56, 4.97, 21.39], [0.0, 8.69, 21.68], [3.51, 3.73, 21.68], [0.0, 3.73, 21.68], [3.51, 8.69, 21.68], [5.56, 2.48, 21.96], [4.98, 0.0, 21.96], [2.05, 0.0, 21.96], [1.47, 2.48, 21.96], [5.25, 6.25, 23.29], [1.82, 6.31, 23.35], [5.27, 1.21, 23.43], [1.75, 1.21, 23.44], [7.02, 7.51, 23.5], [3.52, 5.02, 23.3], [3.51, 2.13, 23.49], [7.02, 0.54, 23.35], [3.53, 7.83, 23.49], [7.01, 4.57, 23.4], [4.95, 9.88, 24.83], [5.66, 2.47, 25.0], [1.35, 2.46, 24.99], [2.06, 9.88, 24.83], [3.52, 3.78, 25.1], [7.02, 8.53, 25.49], [3.5, 8.69, 25.43], [7.02, 3.79, 25.1], [2.05, 7.45, 25.73], [1.61, 5.0, 25.17], [5.42, 5.03, 25.18], [4.96, 7.5, 25.83], [1.84, 1.18, 26.73], [5.16, 1.18, 26.73], [1.61, 5.89, 26.8], [5.41, 5.92, 26.81], [3.51, 2.57, 26.82], [7.02, 0.2, 26.83], [0.01, 6.9, 26.99], [3.51, 5.32, 26.8], [0.02, 4.27, 26.97], [3.5, 9.73, 27.0], [1.74, 5.31, 28.62], [5.28, 5.32, 28.62], [3.52, 3.87, 28.6], [0.0, 3.64, 28.89], [5.56, 2.45, 28.58], [1.47, 2.45, 28.59], [1.76, 6.24, 48.3], [0.0, 5.03, 48.56], [0.0, 2.48, 48.56], [0.0, 3.75, 46.87], [1.76, 2.51, 46.7], [5.27, 4.99, 46.7], [5.27, 6.24, 44.83], [0.0, 4.99, 44.9], [0.0, 2.52, 44.9], [0.0, 3.76, 43.09], [5.27, 2.5, 43.09], [1.76, 5.01, 43.09], [5.27, 6.24, 41.29], [0.0, 4.99, 41.29], [0.0, 2.52, 41.29], [0.0, 3.76, 39.48], [5.27, 2.5, 39.48], [5.27, 5.01, 39.48], [5.27, 6.24, 37.68], [0.0, 4.99, 37.68], [0.0, 2.52, 37.68], [0.0, 3.76, 35.87], [5.27, 2.5, 35.87], [5.27, 5.01, 35.87], [5.27, 6.27, 34.09], [0.0, 4.89, 34.11], [0.0, 2.42, 34.01], [0.0, 3.77, 32.32], [5.2, 2.58, 32.25], [5.36, 5.11, 32.26], [5.25, 6.24, 30.54], [-0.0, 4.82, 30.38], [0.0, 2.51, 30.6], [1.76, 1.27, 48.3], [0.0, 0.06, 48.56], [0.0, 7.45, 48.56], [0.0, 8.72, 46.87], [1.76, 7.48, 46.7], [5.27, 0.03, 46.7], [5.27, 1.27, 44.83], [0.0, 0.02, 44.9], [0.0, 7.49, 44.9], [0.0, 8.72, 43.09], [5.27, 7.47, 43.09], [1.76, 0.04, 43.09], [5.27, 1.27, 41.29], [0.0, 0.02, 41.29], [0.0, 7.49, 41.29], [0.0, 8.72, 39.48], [5.27, 7.47, 39.48], [5.27, 0.04, 39.48], [5.27, 1.27, 37.68], [0.0, 0.02, 37.68], [0.0, 7.49, 37.68], [0.0, 8.72, 35.87], [5.27, 7.47, 35.87], [5.27, 0.04, 35.87], [5.26, 1.21, 34.09], [0.0, 9.85, 34.05], [0.0, 7.39, 34.04], [0.0, 8.77, 32.01], [5.23, 7.59, 32.22], [5.3, 0.13, 32.21], [5.27, 1.35, 30.54], [0.0, 0.07, 30.32], [0.0, 7.34, 30.43], [5.27, 6.24, 48.3], [3.52, 5.03, 48.56], [3.52, 2.48, 48.56], [3.52, 3.75, 46.87], [5.27, 2.51, 46.7], [1.76, 4.99, 46.7], [1.76, 6.24, 44.83], [3.52, 4.99, 44.9], [3.52, 2.52, 44.9], [3.51, 3.76, 43.09], [1.76, 2.5, 43.09], [5.27, 5.01, 43.09], [1.76, 6.24, 41.29], [3.51, 4.99, 41.29], [3.51, 2.52, 41.29], [3.51, 3.76, 39.48], [1.76, 2.5, 39.48], [1.76, 5.01, 39.48], [1.76, 6.24, 37.68], [3.51, 4.99, 37.68], [3.51, 2.52, 37.68], [3.51, 3.76, 35.87], [1.76, 2.5, 35.87], [1.76, 5.01, 35.87], [1.76, 6.27, 34.09], [3.51, 4.89, 34.02], [3.51, 2.41, 34.11], [3.51, 3.78, 32.26], [1.82, 2.58, 32.25], [1.67, 5.11, 32.26], [1.78, 6.24, 30.54], [3.52, 4.94, 30.56], [3.52, 2.52, 30.33], [5.27, 1.27, 48.3], [3.52, 0.06, 48.56], [3.52, 7.45, 48.56], [3.52, 8.72, 46.87], [5.27, 7.48, 46.7], [1.76, 0.03, 46.7], [1.76, 1.27, 44.83], [3.52, 0.02, 44.9], [3.52, 7.49, 44.9], [3.51, 8.72, 43.09], [1.76, 7.47, 43.09], [5.27, 0.04, 43.09], [1.76, 1.27, 41.29], [3.51, 0.02, 41.29], [3.51, 7.49, 41.29], [3.51, 8.72, 39.48], [1.76, 7.47, 39.48], [1.76, 0.04, 39.48], [1.76, 1.27, 37.68], [3.51, 0.02, 37.68], [3.51, 7.49, 37.68], [3.51, 8.72, 35.87], [1.76, 7.47, 35.87], [1.76, 0.04, 35.87], [1.77, 1.21, 34.09], [3.51, 9.84, 34.01], [3.51, 7.38, 34.11], [3.51, 8.77, 32.01], [1.8, 7.59, 32.23], [1.73, 0.13, 32.22], [1.76, 1.35, 30.54], [3.52, 0.09, 30.37], [3.51, 7.4, 30.32]], "largest_force_eV_per_A": 0.012}, "notes_on_the_results": {"warnings": ["Lu₂Ti₂O₇'s bare levels, and so the dipole, are those of its partly filled plane, and may be far from a real surface's. So may the line-up, where the crystals hardly bond.", "The joined cell has rearranged, moving an atom of O in Lu₂Ti₂O₇ by 1.4 Å, and another search could end elsewhere."]}, "run_times": ["structure search with the learned potential PET-MAD and D3 (264 atoms): 797 s on 16 vCPUs (AMD EPYC).", "r²SCAN+rVV10 potentials and edges of a bulk crystal in our DFT code (22 atoms): 30 s on 16 vCPUs (AMD EPYC).", "HSE06 band edges of a bulk crystal in our DFT code (22 atoms): 35 s on 60 vCPUs (AMD EPYC).", "r²SCAN+rVV10 potentials and edges of a bulk crystal in our DFT code (3 atoms): 7 s on 16 vCPUs (Intel Xeon).", "HSE06 band edges of a bulk crystal in our DFT code (3 atoms): 8 s on 16 vCPUs (Intel Xeon).", "r²SCAN+rVV10 relaxation of a slab in our DFT code, 3 runs (132 to 264 atoms): 610 to 8,867 s each on 16 vCPUs (Intel Xeon).", "r²SCAN+rVV10 single point of a slab in our DFT code, 2 runs (132 to 264 atoms): 477 to 6,557 s each on 16 vCPUs (Intel Xeon).", "r²SCAN+rVV10 relaxation of a slab in our DFT code (132 atoms): 111 s on 16 vCPUs (Intel Xeon).", "r²SCAN+rVV10 single point of a slab in our DFT code (132 atoms): 114 s on 16 vCPUs (Intel Xeon)."]}